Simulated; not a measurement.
{"material": "Pm-3m LaCd(110) on Ia-3 Dy₂O₃(110)", "family": "metals on semiconductors and insulators", "design": {"substrate": "Dy2O3", "film": "LaCd", "fit": 1}, "method": "One abrupt interface between two stoichiometric slabs in vacuum, at 0 K, with the film strained to the substrate. Indices are on the axes of each space group's standard setting. Each crystal was relaxed beforehand in r²SCAN+rVV10 in VASP. The learned potential PET-MAD ranked its faces and endings, and with D3 chose the arrangement, and but for magnetic metals and some other magnets set the film's thinning and inner displacements and each slab's far face, which DFT holds as they are. r²SCAN+rVV10 in our DFT code (PAW, 480 eV, dipole correction) relaxed up to 6 Å on each side of the interface, and the same atoms of each slab alone, for up to three pairs of endings. The values are those of the pair with the highest work of separation less the cost of its two cuts, which is the potential's less what the bare slabs gain in DFT. Band edges are those of the unstrained bulk crystals in HSE06, plus any spin–orbit shift from r²SCAN in VASP, lined up by the atoms' potentials in each slab's middle, and followed to the interface along any field there.", "check_against_measurements": {"summary": "The barriers were compared with published measurements on 249 pairs, whatever face was measured and with a pair's two barriers related by its measured gap, and were 0.45 eV off for electrons and 0.53 for holes (root mean square), with the largest misses on wide gaps. Their differences between two substrates under one metal beat predicting none, though for electrons only narrowly without the gaps of over 5 eV, but those between two metals on one substrate didn't: they were 0.44 eV off against 0.38, though 70% of those measured at 0.2 eV or more had the right sign. The works were compared with those of 62 pairs, mostly from liquid drops on ceramics or glass and then raised by 28% (the median by which the solid metals' calculated surface energies exceed their liquids' measured surface tensions), and were 0.76 J/m² too high on average, most of all on nitrides, SiC and diamond, and their differences were worse than predicting none (1.04 against 0.54 J/m²). The dipole is unchecked. Where two metals' barriers were calculated to differ by 0.65 eV or more, the measured difference was typically a third of that, so a ranking of metals is the calculation's, and may not hold in real contacts. The 25 electron barriers that were calculated at 0.6 eV or less, with 1.5 eV or more for holes, were 0.5 eV too low on average. About a fifth of the library was added after this comparison: most of its magnets, ordered alloys and semimetals, every crystal of over 24 atoms, and those with Pr, Nd or a noble gas. Eleven electron barriers with those metals, seven of them Cr's, were then 0.77 eV off, or 0.43 without Cr on BN, which was 2.2 eV too low. Three more were stopped unfinished.", "properties": {"electron barrier": {"bar": "missed, with an error in a change of substrate of 0.63 eV, against a bar of 0.40 and 1.31 for predicting no change", "least_change_taken_as_resolved": "0.65 eV"}, "hole barrier": {"bar": "missed, with an error in a change of substrate of 0.80 eV, against a bar of 0.40 and 1.71 for predicting no change", "least_change_taken_as_resolved": "0.8 eV"}}, "failed": {"a barrier's change between two metals on one substrate": "an error of 0.44 eV, against a bar of 0.40 and 0.38 for predicting no change", "work of separation": "an error in a change of 1.04 J/m², against a bar of 0.45 and 0.54 for predicting no change"}}, "known_limit": "Against measurements of liquid metals on crystals with a gap, this method's works of separation did worse than predicting no change. They are those of ideal, clean faces, and can be many times the measured ones, above all on diamond, SiC and nitrides. Where our DFT code holds a lanthanide's 4f shell in the core, it uses pslibrary's PAW files with an added f projector. That projector was set by agreement with VASP, so a repeat in VASP isn't wholly independent.", "warnings": ["The 4f electrons of Dy are held in the core, as for a trivalent atom, by pslibrary's PAW files with an added f projector that was set by agreement with VASP.", "Only those faces of Dy₂O₃ that have small cells were tried, so it may have one of lower energy.", "Nothing tests how far the two crystals would react in time, or whether this interface could be grown. Other faces, endings or oxygen contents can give very different values."], "caution": "Some of these results are doubtful; see the notes after them.", "substrate": {"formula": "Dy2O3", "space_group": "Ia-3", "lattice_lengths_A": [10.57, 10.57, 10.57], "face": "(110)", "cells_in_the_ending": 1, "outer_planes_before_relaxing": "Dy₃O₃, DyO₃ at 0.4 Å, DyO₃ at 1.9 Å, Dy₃O₂ at 2.2 Å", "on_the_relaxed_bare_face": "each element's outermost atom lies at a depth of 0.0 Å for O and 0.0 Å for Dy", "hse06_gap_eV": 5.49, "r2scan_rvv10_gap_without_spin_orbit_coupling_eV": 4.43, "spin_orbit_coupling_included": true, "bare_ionisation_energy_eV": 5.86, "bare_electron_affinity_eV": 0.37}, "film": {"formula": "LaCd", "space_group": "Pm-3m", "lattice_lengths_A": [3.905, 3.905, 3.905], "face": "(110)", "cells_in_the_ending": 1, "outer_planes_before_relaxing": "LaCd, LaCd at 2.8 Å", "on_the_relaxed_bare_face": "each element's outermost atom lies at a depth of 0.0 Å for La and 0.5 Å for Cd", "note": "The lattice lengths are the unstrained crystal's, and the bare levels the strained film's.", "bare_work_function_eV": 3.0}, "fit": "4 cells of LaCd(110) on 1 of Dy₂O₃(110), with [1-1-2] along [1-1-1], in 79.0 Å² and 140 atoms; the film is strained by −4.3% and −4.3% in the plane and +4.6% along its normal", "values": {"electron_barrier_eV": 0.83, "hole_barrier_eV": 4.66, "work_of_separation_J_per_m2": 2.02, "shortest_distance_across_A": 2.34, "interface_dipole_eV": 1.8}, "standard_errors": {"electron_barrier_eV": 0.03, "hole_barrier_eV": 0.03, "interface_dipole_eV": 0.13, "shortest_distance_across_A": 0.02}, "definitions": {"electron_barrier_eV": "The substrate's conduction edge less the Fermi level.", "hole_barrier_eV": "The Fermi level less the substrate's valence edge.", "work_of_separation_J_per_m2": "The energy to part the interface into two relaxed slabs, with the film still strained.", "shortest_distance_across_A": "The shortest distance between an atom of the substrate and one of the film.", "interface_dipole_eV": "How far joining raises the film's levels against the substrate's, from where a common vacuum level puts them.", "standard_errors": "Rough allowances for tied endings, a field in a slab, charge in r²SCAN's bands or a semimetal's gap on the k-mesh. They aren't statistical, and leave out the method's own error."}, "search": ["the learned potential PET-MAD, with D3's dispersion, relaxed 32 placings of 2 pairs of endings, and has a work of separation of 2.18 J/m² for this one", "Dy₂O₃ ends, before relaxing and in one cell of its face, in Dy₃O₃, DyO₃ at 0.4 Å, DyO₃ at 1.9 Å, Dy₃O₂ at 2.2 Å", "LaCd ends, before relaxing and in one cell of its face, in LaCd, LaCd at 2.8 Å", "the potential has no spin, and was given Y in place of Dy"], "other_endings": ["in the same DFT with Dy₂O₃ ending in DyO₃, Dy₃O₂ at 0.4 Å, O at 0.6 Å, Dy₃O₃ at 2.1 Å, which ranks 0.00 J/m² behind: electron barrier 0.89 eV, hole barrier 4.60 eV, dipole +1.54 eV and work of separation 2.02 J/m², with a bare ionisation energy of 6.06 eV for Dy₂O₃ and La–O nearest across (its joined cell's furthest atom, of La, moved 0.92 Å; less sure, for a field in a slab and a slab that may have changed form)", "another pair of endings ties with the first, in this ranking or in the potential's alone, so its values could have come first"], "bonding": "shortest distance across 2.34 Å (La–O, the film's atom first); contacts within 1.17 times their covalent radii and 0.7 Å of both atoms' shortest: La–O 7.6 per nm² at 2.34–2.50 Å, Cd–Dy 5.1 per nm² at 3.12–3.34 Å", "structure": {"cell_A": [[9.154, 0.0, 0.0], [-3.051, 8.63, 0.0], [0.0, 0.0, 44.8]], "symbols": "O Dy O O Dy Dy O O Dy O Dy O O O Dy Dy O O O Dy O Dy O O Dy Dy O O Dy O Dy O O O Dy Dy O O O Dy O Dy O O Dy Dy O O Dy O Dy O O O Dy Dy O O O Dy O Dy O O Dy Dy O O Dy O Dy O O O Dy Dy O O O Dy O Dy O O Dy Dy O O Dy O Dy O O O Dy Dy O O O Dy La Cd La Cd La Cd La Cd La Cd La Cd La Cd La Cd La Cd La Cd La Cd La Cd La Cd La Cd La Cd La Cd La Cd La Cd La Cd La Cd", "substrate_atoms": 100, "positions_from_the_learned_potential_A": [[0.85, 4.25, 6.72], [4.31, 0.21, 6.91], [3.82, 2.33, 6.78], [6.64, 5.92, 6.94], [1.54, 2.22, 7.09], [4.6, 6.52, 7.12], [2.44, 6.97, 6.98], [-0.66, 1.95, 7.29], [-1.24, 4.16, 7.27], [2.26, 0.02, 7.33], [1.72, 5.34, 8.43], [5.24, 7.82, 8.67], [5.24, 0.81, 8.73], [4.03, 5.22, 8.71], [4.4, 2.99, 8.82], [-1.71, 7.25, 8.75], [6.59, 3.38, 8.97], [2.08, 3.1, 9.01], [-0.47, 5.39, 8.97], [7.47, 1.25, 9.07], [-0.73, 8.53, 10.38], [4.37, 6.62, 10.5], [2.05, 6.43, 10.46], [-0.46, 2.31, 10.65], [-1.51, 4.32, 10.72], [1.52, 8.63, 10.73], [6.58, 6.33, 10.79], [4.05, 2.21, 10.95], [1.73, 2.02, 10.95], [6.84, 0.07, 11.05], [-1.33, 7.41, 12.35], [6.58, 3.23, 12.42], [4.05, 5.57, 12.43], [-0.47, 5.25, 12.51], [1.72, 5.67, 12.59], [7.82, 1.36, 12.59], [2.05, 3.46, 12.66], [0.85, 7.83, 12.74], [0.85, 0.8, 12.75], [4.38, 3.38, 12.83], [3.9, 8.62, 14.14], [7.43, 4.45, 14.22], [-2.32, 6.71, 14.22], [3.78, 1.84, 14.37], [4.58, 6.47, 14.46], [1.53, 2.16, 14.46], [-0.73, 2.48, 14.54], [2.32, 6.24, 14.69], [1.72, 8.49, 14.7], [5.25, 4.32, 14.78], [7.82, 0.94, 16.08], [2.2, 3.51, 16.16], [-0.85, 5.11, 16.17], [1.0, 0.86, 16.25], [-1.72, 7.27, 16.32], [4.38, 2.96, 16.32], [0.47, 7.7, 16.4], [5.11, 7.37, 16.48], [5.63, 1.09, 16.49], [1.33, 5.53, 16.57], [5.38, 4.23, 17.87], [1.33, 2.3, 17.95], [8.16, 2.11, 17.96], [2.58, 6.61, 18.1], [4.58, 0.0, 18.19], [-1.53, 4.32, 18.19], [3.53, 2.02, 18.28], [-2.05, 6.52, 18.42], [4.77, 6.33, 18.43], [0.73, 4.4, 18.51], [4.77, 3.1, 19.81], [0.48, 7.55, 19.95], [1.0, 1.25, 19.93], [5.62, 0.93, 20.03], [7.82, 1.34, 20.02], [1.72, 5.67, 20.05], [5.1, 7.77, 20.18], [6.96, 3.51, 20.23], [3.9, 5.11, 20.26], [-1.73, 7.69, 20.26], [0.87, 4.3, 21.67], [4.39, 0.12, 21.72], [3.8, 2.38, 21.73], [6.82, 6.17, 21.86], [1.54, 2.16, 21.92], [4.55, 6.45, 21.96], [2.31, 6.79, 22.08], [8.45, 1.9, 22.15], [-1.33, 4.17, 22.15], [2.21, 0.02, 22.28], [1.68, 5.22, 23.58], [5.24, 7.73, 23.75], [5.19, 0.79, 23.82], [3.97, 5.17, 23.75], [4.42, 3.02, 23.78], [-1.71, 7.31, 23.69], [6.65, 3.32, 23.84], [2.08, 2.99, 23.98], [-0.54, 5.44, 23.94], [7.38, 1.14, 23.88], [1.53, 2.16, 38.08], [1.54, 5.4, 37.63], [3.05, 4.31, 34.91], [0.0, 3.23, 35.34], [1.53, 2.16, 32.19], [1.53, 5.39, 32.19], [3.06, 4.37, 29.5], [0.01, 3.23, 28.95], [1.55, 2.21, 26.08], [1.59, 5.46, 26.89], [1.53, 8.63, 38.08], [4.59, 3.24, 37.63], [6.1, 2.15, 34.91], [3.05, 1.07, 35.34], [1.53, 8.63, 32.19], [4.58, 3.23, 32.19], [6.14, 2.17, 29.53], [3.07, 1.09, 28.99], [4.58, 0.0, 26.0], [4.6, 3.18, 26.96], [-1.52, 4.31, 38.08], [-1.52, 7.55, 37.63], [0.0, 6.47, 34.91], [6.11, 5.39, 35.34], [7.63, 4.31, 32.19], [-1.53, 7.55, 32.19], [-0.02, 6.47, 29.47], [6.1, 5.38, 28.82], [-1.52, 4.32, 25.85], [-1.56, 7.6, 26.86], [4.58, 6.47, 38.08], [7.64, 1.08, 37.63], [6.1, 8.62, 34.91], [3.05, 7.55, 35.34], [4.58, 6.47, 32.19], [7.63, 1.08, 32.19], [6.11, 8.58, 29.52], [3.06, 7.57, 28.9], [4.54, 6.43, 25.74], [7.67, 1.08, 26.96]], "relaxed_positions_A": [[0.85, 4.25, 6.72], [4.31, 0.21, 6.91], [3.82, 2.33, 6.78], [6.64, 5.92, 6.94], [1.54, 2.22, 7.09], [4.6, 6.52, 7.12], [2.44, 6.97, 6.98], [-0.66, 1.95, 7.29], [-1.24, 4.16, 7.27], [2.26, 0.02, 7.33], [1.72, 5.34, 8.43], [5.24, 7.82, 8.67], [5.24, 0.81, 8.73], [4.03, 5.22, 8.71], [4.4, 2.99, 8.82], [-1.71, 7.25, 8.75], [6.59, 3.38, 8.97], [2.08, 3.1, 9.01], [-0.47, 5.39, 8.97], [7.47, 1.25, 9.07], [-0.73, 8.53, 10.38], [4.37, 6.62, 10.5], [2.05, 6.43, 10.46], [-0.46, 2.31, 10.65], [-1.51, 4.32, 10.72], [1.52, 8.63, 10.73], [6.58, 6.33, 10.79], [4.05, 2.21, 10.95], [1.73, 2.02, 10.95], [6.84, 0.07, 11.05], [-1.33, 7.41, 12.35], [6.58, 3.23, 12.42], [4.05, 5.57, 12.43], [-0.47, 5.25, 12.51], [1.72, 5.67, 12.59], [7.82, 1.36, 12.59], [2.05, 3.46, 12.66], [0.85, 7.83, 12.74], [0.85, 0.8, 12.75], [4.38, 3.38, 12.83], [3.9, 8.62, 14.14], [7.43, 4.45, 14.22], [-2.32, 6.71, 14.22], [3.78, 1.84, 14.37], [4.58, 6.47, 14.46], [1.53, 2.16, 14.46], [-0.73, 2.48, 14.54], [2.32, 6.24, 14.69], [1.72, 8.49, 14.7], [5.25, 4.32, 14.78], [7.82, 0.94, 16.08], [2.2, 3.51, 16.16], [-0.85, 5.11, 16.17], [1.0, 0.86, 16.25], [-1.72, 7.27, 16.32], [4.38, 2.96, 16.32], [0.47, 7.7, 16.4], [5.11, 7.37, 16.48], [5.63, 1.09, 16.49], [1.33, 5.53, 16.57], [5.38, 4.23, 17.87], [1.33, 2.3, 17.95], [8.16, 2.11, 17.96], [2.58, 6.61, 18.1], [4.58, 0.0, 18.19], [-1.53, 4.32, 18.19], [3.53, 2.02, 18.28], [-2.05, 6.52, 18.42], [4.77, 6.33, 18.43], [0.73, 4.4, 18.51], [4.77, 3.09, 19.82], [0.48, 7.56, 19.91], [1.0, 1.25, 19.9], [5.63, 0.92, 20.0], [7.82, 1.34, 20.04], [1.72, 5.68, 20.06], [5.1, 7.77, 20.13], [6.96, 3.51, 20.2], [3.89, 5.11, 20.22], [-1.73, 7.7, 20.27], [0.89, 4.3, 21.64], [4.39, 0.13, 21.73], [3.8, 2.38, 21.71], [6.81, 6.17, 21.82], [1.55, 2.16, 21.94], [4.54, 6.45, 21.95], [2.3, 6.78, 22.03], [8.45, 1.9, 22.12], [-1.32, 4.17, 22.15], [2.21, 0.0, 22.25], [1.68, 5.21, 23.58], [5.24, 7.73, 23.68], [5.18, 0.79, 23.8], [3.98, 5.18, 23.7], [4.43, 3.02, 23.78], [-1.72, 7.3, 23.68], [6.65, 3.32, 23.79], [2.08, 3.01, 23.96], [-0.54, 5.44, 23.88], [7.37, 1.13, 23.85], [1.55, 2.19, 38.25], [1.56, 5.43, 37.8], [3.07, 4.34, 35.08], [0.02, 3.26, 35.51], [1.55, 2.19, 32.36], [1.55, 5.42, 32.36], [3.05, 4.38, 29.62], [-0.01, 3.26, 28.89], [1.57, 2.25, 26.11], [1.59, 5.49, 26.91], [1.55, 8.66, 38.25], [4.61, 3.27, 37.8], [6.12, 2.18, 35.08], [3.07, 1.11, 35.51], [1.55, 8.66, 32.36], [4.6, 3.27, 32.36], [6.16, 2.17, 29.63], [3.09, 1.13, 28.95], [4.58, 0.05, 26.06], [4.61, 3.23, 27.0], [-1.5, 4.34, 38.25], [-1.5, 7.58, 37.8], [0.02, 6.5, 35.08], [6.13, 5.42, 35.51], [7.65, 4.34, 32.36], [-1.51, 7.58, 32.36], [-0.03, 6.5, 29.56], [6.08, 5.41, 28.77], [-1.52, 4.33, 25.82], [-1.56, 7.63, 26.88], [4.6, 6.5, 38.25], [7.66, 1.11, 37.8], [6.12, 8.65, 35.08], [3.07, 7.58, 35.51], [4.6, 6.5, 32.36], [7.65, 1.11, 32.36], [6.14, 8.6, 29.62], [3.1, 7.55, 28.84], [4.56, 6.44, 25.71], [7.69, 1.12, 26.96]], "largest_force_eV_per_A": 0.066}, "notes_on_the_results": {"warnings": ["In the joined cell, through much of the slab of LaCd, some distances between neighbours have changed by about 0.5 Å beyond any strain, so it may no longer have the structure that is named."]}, "run_times": ["structure search with the learned potential PET-MAD and D3 (140 atoms): 283 s on 16 vCPUs (AMD EPYC).", "r²SCAN+rVV10 potentials and edges of a bulk crystal in our DFT code (40 atoms): 9 s on 16 vCPUs (AMD EPYC).", "HSE06 band edges of a bulk crystal in our DFT code (40 atoms): 116 s on 60 vCPUs (AMD EPYC).", "r²SCAN+rVV10 relaxation of a slab in our DFT code, 2 runs (140 atoms): 2,840 to 2,964 s each on 16 vCPUs (AMD EPYC).", "r²SCAN+rVV10 single point of a slab in our DFT code, 4 runs (40 to 140 atoms): 78 to 406 s each on 16 vCPUs (AMD EPYC).", "r²SCAN+rVV10 relaxation of a slab in our DFT code, 3 runs (40 to 100 atoms): 48 to 75 s each on 16 vCPUs (AMD EPYC).", "r²SCAN+rVV10 single point of a slab in our DFT code (140 atoms): 3,784 s on 16 vCPUs (AMD EPYC)."]}